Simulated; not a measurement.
{"material": "I-42d CuAlSe₂(101) on P6₃/mmc K₃Bi(10-10)", "family": "junctions of semiconductors and insulators", "design": {"substrate": "K3Bi", "film": "CuAlSe2", "fit": 1}, "method": "One abrupt interface between two stoichiometric slabs in vacuum, at 0 K, with the film strained to the substrate. Indices are on the axes of each space group's standard setting. Each crystal was relaxed beforehand in r²SCAN+rVV10 in VASP. The learned potential PET-MAD ranked its faces and endings, and with D3 chose the arrangement, and but for magnetic metals and some other magnets set the film's thinning and inner displacements and each slab's far face, which DFT holds as they are. r²SCAN+rVV10 in our DFT code (PAW, 480 eV, dipole correction) relaxed up to 6 Å on each side of the interface, and the same atoms of each slab alone, for up to three pairs of endings. The values are those of the pair with the highest work of separation less the cost of its two cuts, which is the potential's. Band edges are those of the unstrained bulk crystals in HSE06, plus any spin–orbit shift, lined up by the atoms' potentials in each slab's middle, and followed to the interface along any field there. The spin–orbit shifts of K₃Bi are HSE06's own, on that build. They're how far the whole zone's edges move, against the mean potential, when the coupling is turned on. The spin–orbit shifts of CuAlSe₂ are from r²SCAN in VASP.", "check_against_measurements": {"summary": "The valence offsets were compared with published measurements on 103 pairs, whatever face was measured, and the conduction offsets on 40, many of them derived from measured gaps. They were 0.91 and 0.93 eV off (root mean square). Half of the valence offsets were within 0.38 eV, but 19 missed by over 1 eV, and the worst by 3.9 eV. Sorted afterwards, those with a face that is said to be made neutral by a partly filled plane, or with a warning of a field, did no better than predicting no change, and those with a gap of over 6 eV were about 1.2 eV off. The work and the dipole are unchecked. About a fifth of the library was added after this comparison: most of its magnets, ordered alloys and semimetals, every crystal of over 24 atoms, and those with Pr, Nd or a noble gas.", "properties": {"valence offset": {"bar": "missed, with a mean error in a change of 0.92 eV, against a bar of 0.35 and 1.76 for predicting no change", "least_change_taken_as_resolved": "0.95 eV"}, "conduction offset": {"bar": "missed, with a mean error in a change of 0.70 eV, against a bar of 0.35 and 1.42 for predicting no change", "least_change_taken_as_resolved": "0.95 eV"}}}, "known_limit": "Our DFT code often warns that a k-mesh, which is shifted off Γ, lacks the crystal's symmetry. For 107 bulk crystals with that warning, the HSE06 gaps were within 0.1 eV of VASP's. Its effect on the slabs is untested.", "warnings": ["Nothing tests how far the two crystals would react in time, or whether this interface could be grown. Other faces, endings or oxygen contents can give very different values."], "caution": "Some of these results are doubtful; see the notes after them.", "substrate": {"formula": "K3Bi", "space_group": "P6_3/mmc", "lattice_lengths_A": [6.129, 6.129, 10.856], "face": "(10-10)", "cells_in_the_ending": 1, "outer_planes_before_relaxing": "K, K₂Bi at 1.8 Å (the cut goes through a plane of K₂, and leaves it partly filled, with K)", "on_the_relaxed_bare_face": "each element's outermost atom lies at a depth of 0.0 Å for K and 1.8 Å for Bi", "hse06_gap_eV": 0.06, "r2scan_rvv10_gap_without_spin_orbit_coupling_eV": 0.44, "spin_orbit_coupling_included": true, "bare_ionisation_energy_eV": 2.24, "bare_electron_affinity_eV": 2.18}, "film": {"formula": "CuAlSe2", "space_group": "I-42d", "lattice_lengths_A": [5.575, 5.575, 11.013], "face": "(101)", "cells_in_the_ending": 1, "outer_planes_before_relaxing": "Se, Al at 0.6 Å, Se at 1.2 Å, Al at 1.9 Å", "on_the_relaxed_bare_face": "each element's outermost atom lies at a depth of 0.0 Å for Se, 1.3 Å for Al and 3.0 Å for Cu", "note": "The lattice lengths are the unstrained crystal's, and the bare levels the strained film's.", "hse06_gap_eV": 2.31, "r2scan_rvv10_gap_without_spin_orbit_coupling_eV": 1.52, "spin_orbit_coupling_included": true, "bare_ionisation_energy_eV": 6.02, "bare_electron_affinity_eV": 3.71}, "fit": "4 cells of CuAlSe₂(101) on 2 of K₃Bi(10-10), with [010] along [0001], in 133.1 Å² and 240 atoms; the film is strained by −0.7% and −2.6% in the plane and +1.8% along its normal", "values": {"valence_offset_eV": -1.82, "conduction_offset_eV": 0.43, "work_of_separation_J_per_m2": 0.52, "shortest_distance_across_A": 2.7, "interface_dipole_eV": 1.96, "alignment": "straddling (type I), with the lower conduction edge in K₃Bi and the higher valence edge in K₃Bi"}, "standard_errors": {}, "definitions": {"valence_offset_eV": "The film's valence edge less the substrate's.", "conduction_offset_eV": "The film's conduction edge less the substrate's.", "work_of_separation_J_per_m2": "The energy to part the interface into two relaxed slabs, with the film still strained.", "shortest_distance_across_A": "The shortest distance between an atom of the substrate and one of the film.", "interface_dipole_eV": "How far joining raises the film's levels against the substrate's, from where a common vacuum level puts them."}, "search": ["the learned potential PET-MAD, with D3's dispersion, relaxed 32 placings of 2 pairs of endings, and has a work of separation of 0.61 J/m² for this one", "K₃Bi ends, before relaxing and in one cell of its face, in K, K₂Bi at 1.8 Å (the cut goes through a plane of K₂, and leaves it partly filled, with K)", "CuAlSe₂ ends, before relaxing and in one cell of its face, in Se, Al at 0.6 Å, Se at 1.2 Å, Al at 1.9 Å"], "other_endings": ["in the same DFT with CuAlSe₂ ending in Cu, Se at 0.6 Å, Cu at 1.2 Å, Se at 1.9 Å, which ranks 0.04 J/m² behind: valence offset −2.18 eV, conduction offset +0.06 eV, dipole +1.39 eV and work of separation 0.47 J/m², with a bare ionisation energy of 5.81 eV for CuAlSe₂ and Cu–Bi nearest across (its joined cell's furthest atom, of K, moved 1.69 Å; less sure, for a rearranged joined cell)"], "bonding": "shortest distance across 2.70 Å (Al–Bi, the film's atom first); contacts within 1.17 times their covalent radii and 0.7 Å of both atoms' shortest: Al–Bi 0.8 per nm² at 2.70 Å, Se–K 12.8 per nm² at 3.11–3.70 Å, Al–K 2.3 per nm² at 3.60–3.70 Å", "structure": {"cell_A": [[0.0, 10.856, 0.0], [-12.257, 0.0, 0.0], [0.0, 0.0, 64.8]], "symbols": "K K K Bi K K Bi K K K K Bi K K Bi K K K K Bi K K Bi K K K K Bi K K Bi K K K K Bi K K Bi K K K K Bi K K Bi K K K K Bi K K Bi K K K K Bi K K Bi K K K K Bi K K Bi K K K K Bi K K Bi K Cu Se Cu Se Al Se Al Se Cu Se Cu Se Al Se Al Se Cu Se Cu Se Al Se Al Se Cu Se Cu Se Al Se Al Se Cu Se Cu Se Al Se Al Se Cu Se Cu Se Al Se Al Se Cu Se Cu Se Al Se Al Se Cu Se Cu Se Al Se Al Se Cu Se Cu Se Al Se Al Se Cu Se Cu Se Al Se Al Se Cu Se Cu Se Al Se Al Se Cu Se Cu Se Al Se Al Se Cu Se Cu Se Al Se Al Se Cu Se Cu Se Al Se Al Se Cu Se Cu Se Al Se Al Se Cu Se Cu Se Al Se Al Se Cu Se Cu Se Al Se Al Se Cu Se Cu Se Al Se Al Se Cu Se Cu Se Al Se Al Se Cu Se Cu Se Al Se Al Se", "substrate_atoms": 80, "positions_from_the_learned_potential_A": [[-3.06, 8.15, 6.53], [-0.0, 4.6, 8.26], [-0.0, 0.83, 8.26], [-12.25, 8.14, 8.39], [-3.07, 6.32, 10.09], [-3.07, 9.96, 10.09], [-3.06, 2.71, 9.89], [-0.0, 8.14, 11.89], [-0.0, 2.71, 11.76], [-3.06, 4.53, 13.59], [-3.06, 0.9, 13.59], [-3.06, 8.14, 13.59], [-6.13, 6.33, 15.36], [-6.13, 9.96, 15.36], [-6.13, 2.71, 15.36], [-3.06, 8.14, 17.13], [-3.06, 2.71, 17.13], [-0.0, 4.53, 18.9], [-0.0, 0.9, 18.9], [-0.0, 8.14, 18.9], [-3.06, 6.33, 20.67], [-3.06, 9.96, 20.67], [-3.06, 2.71, 20.67], [-0.0, 8.14, 22.43], [-0.0, 2.71, 22.43], [-3.06, 4.53, 24.2], [-3.06, 0.9, 24.2], [-3.06, 8.14, 24.2], [-6.13, 6.33, 25.97], [-6.13, 9.96, 25.97], [-6.13, 2.71, 25.97], [-3.04, 8.06, 27.85], [-2.99, 2.44, 27.91], [-12.15, 4.39, 29.26], [-11.85, 0.6, 30.89], [-0.13, 7.96, 29.69], [-3.1, 6.43, 31.66], [-3.2, 10.08, 31.54], [-2.74, 2.8, 31.45], [-6.06, 2.23, 32.42], [-9.19, 8.15, 6.53], [-6.13, 4.6, 8.26], [-6.13, 0.83, 8.26], [-6.13, 8.14, 8.39], [-9.2, 6.32, 10.09], [-9.2, 9.96, 10.09], [-9.19, 2.71, 9.89], [-6.13, 8.14, 11.89], [-6.13, 2.71, 11.76], [-9.19, 4.53, 13.59], [-9.19, 0.9, 13.59], [-9.19, 8.14, 13.59], [-12.26, 6.33, 15.36], [-12.26, 9.96, 15.36], [-12.26, 2.71, 15.36], [-9.19, 8.14, 17.13], [-9.19, 2.71, 17.13], [-6.13, 4.53, 18.9], [-6.13, 0.9, 18.9], [-6.13, 8.14, 18.9], [-9.19, 6.33, 20.67], [-9.19, 9.96, 20.67], [-9.19, 2.71, 20.67], [-6.13, 8.14, 22.43], [-6.13, 2.71, 22.43], [-9.19, 4.53, 24.2], [-9.19, 0.9, 24.2], [-9.19, 8.14, 24.2], [-12.26, 6.33, 25.97], [-12.26, 9.96, 25.97], [-12.26, 2.71, 25.97], [-9.26, 8.0, 28.22], [-9.24, 2.74, 27.55], [-5.95, 4.58, 29.4], [-6.72, 0.68, 29.26], [-6.04, 8.17, 29.52], [-7.98, 6.26, 31.98], [-8.78, 10.14, 33.16], [-9.04, 2.97, 30.84], [-11.66, 4.87, 32.56], [-1.27, 1.01, 57.48], [-8.71, 10.78, 58.27], [-9.93, 9.34, 56.92], [-12.21, 10.25, 56.59], [-8.06, 0.76, 56.16], [-9.86, 2.18, 55.34], [-11.77, 0.86, 54.75], [-7.47, 10.38, 54.14], [-9.3, 9.0, 53.48], [-11.17, 10.37, 52.86], [-0.76, 8.99, 52.23], [-8.74, 2.23, 51.57], [-10.58, 0.85, 50.97], [-0.17, 7.65, 50.33], [-8.14, 9.0, 49.68], [-9.98, 10.37, 49.07], [-11.82, 8.98, 48.43], [-7.54, 2.23, 47.8], [-9.39, 0.85, 47.16], [-11.24, 7.66, 46.51], [-0.83, 0.85, 45.9], [-8.8, 10.36, 45.26], [-10.64, 9.0, 44.62], [-0.22, 10.37, 44.01], [-8.19, 0.84, 43.36], [-10.04, 2.23, 42.73], [-11.89, 0.85, 42.1], [-7.61, 10.37, 41.45], [-9.46, 9.0, 40.84], [-11.3, 10.36, 40.2], [-0.88, 9.0, 39.56], [-8.89, 2.17, 39.0], [-10.78, 0.92, 38.18], [-0.38, 7.65, 37.64], [-8.33, 8.77, 36.96], [-10.18, 10.2, 36.48], [-12.17, 9.05, 35.74], [-7.75, 2.19, 34.99], [-9.89, 1.59, 35.81], [-11.2, 7.75, 34.02], [-7.4, 9.15, 57.48], [-2.58, 8.07, 58.27], [-3.8, 6.63, 56.92], [-6.08, 7.54, 56.59], [-1.93, 8.9, 56.16], [-3.73, 10.32, 55.34], [-5.64, 9.0, 54.75], [-1.34, 7.67, 54.14], [-3.17, 6.29, 53.48], [-5.04, 7.66, 52.86], [-6.89, 6.28, 52.23], [-2.61, 10.37, 51.57], [-4.46, 9.0, 50.97], [-6.3, 4.94, 50.33], [-2.01, 6.28, 49.68], [-3.85, 7.66, 49.07], [-5.69, 6.27, 48.43], [-1.41, 10.37, 47.8], [-3.26, 8.99, 47.16], [-5.11, 4.94, 46.51], [-6.96, 9.0, 45.9], [-2.67, 7.65, 45.26], [-4.51, 6.28, 44.62], [-6.35, 7.66, 44.01], [-2.06, 8.98, 43.36], [-3.91, 10.37, 42.73], [-5.77, 8.99, 42.1], [-1.48, 7.66, 41.45], [-3.33, 6.28, 40.84], [-5.17, 7.65, 40.2], [-7.01, 6.28, 39.56], [-2.74, 10.35, 38.95], [-4.58, 9.02, 38.13], [-6.56, 4.85, 37.67], [-2.05, 6.05, 37.05], [-3.97, 7.4, 36.49], [-5.87, 6.13, 35.77], [-1.64, 10.34, 34.82], [-3.73, 9.55, 35.62], [-5.28, 5.03, 33.78], [-1.27, 6.44, 57.48], [-8.71, 5.35, 58.27], [-9.93, 3.91, 56.92], [-12.21, 4.82, 56.59], [-8.06, 6.19, 56.16], [-9.86, 7.61, 55.34], [-11.77, 6.29, 54.75], [-7.47, 4.96, 54.14], [-9.3, 3.57, 53.48], [-11.17, 4.94, 52.86], [-0.76, 3.57, 52.23], [-8.74, 7.66, 51.57], [-10.58, 6.28, 50.97], [-0.17, 2.22, 50.33], [-8.14, 3.57, 49.68], [-9.98, 4.95, 49.07], [-11.82, 3.55, 48.43], [-7.54, 7.66, 47.8], [-9.39, 6.28, 47.16], [-11.24, 2.23, 46.51], [-0.83, 6.28, 45.9], [-8.8, 4.94, 45.26], [-10.64, 3.57, 44.62], [-0.22, 4.95, 44.01], [-8.19, 6.27, 43.36], [-10.04, 7.66, 42.73], [-11.89, 6.28, 42.1], [-7.61, 4.94, 41.45], [-9.46, 3.57, 40.84], [-11.3, 4.94, 40.2], [-0.88, 3.57, 39.56], [-8.87, 7.62, 38.98], [-10.69, 6.31, 38.14], [-0.54, 2.13, 37.68], [-8.41, 3.35, 36.99], [-10.27, 4.72, 36.4], [-0.06, 3.53, 35.79], [-7.62, 7.55, 35.0], [-9.8, 6.93, 35.73], [-11.48, 2.05, 34.17], [-7.4, 3.72, 57.48], [-2.58, 2.64, 58.27], [-3.8, 1.2, 56.92], [-6.08, 2.11, 56.59], [-1.93, 3.48, 56.16], [-3.73, 4.9, 55.34], [-5.64, 3.57, 54.75], [-1.34, 2.24, 54.14], [-3.17, 0.86, 53.48], [-5.04, 2.23, 52.86], [-6.89, 0.85, 52.23], [-2.61, 4.94, 51.57], [-4.46, 3.57, 50.97], [-6.3, 10.36, 50.33], [-2.01, 0.85, 49.68], [-3.85, 2.23, 49.07], [-5.69, 0.84, 48.43], [-1.41, 4.94, 47.8], [-3.26, 3.57, 47.16], [-5.11, 10.37, 46.51], [-6.96, 3.57, 45.9], [-2.67, 2.22, 45.26], [-4.51, 0.85, 44.62], [-6.35, 2.23, 44.01], [-2.06, 3.55, 43.36], [-3.91, 4.94, 42.73], [-5.77, 3.57, 42.1], [-1.48, 2.23, 41.45], [-3.33, 0.85, 40.84], [-5.17, 2.22, 40.2], [-7.01, 0.85, 39.56], [-2.78, 4.87, 38.97], [-4.63, 3.49, 38.2], [-6.54, 10.33, 37.67], [-2.46, 0.62, 36.83], [-4.04, 2.31, 36.18], [-5.94, 0.91, 35.84], [-1.65, 5.02, 34.95], [-3.36, 3.55, 34.02], [-5.39, 10.23, 34.1]], "relaxed_positions_A": [[-3.06, 8.15, 6.53], [-0.0, 4.6, 8.26], [-0.0, 0.83, 8.26], [-12.25, 8.14, 8.39], [-3.07, 6.32, 10.09], [-3.07, 9.96, 10.09], [-3.06, 2.71, 9.89], [-0.0, 8.14, 11.89], [-0.0, 2.71, 11.76], [-3.06, 4.53, 13.59], [-3.06, 0.9, 13.59], [-3.06, 8.14, 13.59], [-6.13, 6.33, 15.36], [-6.13, 9.96, 15.36], [-6.13, 2.71, 15.36], [-3.06, 8.14, 17.13], [-3.06, 2.71, 17.13], [0.0, 4.53, 18.9], [0.0, 0.9, 18.9], [0.0, 8.14, 18.9], [-3.06, 6.33, 20.67], [-3.06, 9.96, 20.67], [-3.06, 2.71, 20.67], [0.0, 8.14, 22.43], [0.0, 2.71, 22.43], [-3.06, 4.53, 24.2], [-3.06, 0.9, 24.2], [-3.06, 8.14, 24.2], [-6.13, 6.33, 25.97], [-6.13, 9.96, 25.97], [-6.13, 2.71, 25.97], [-3.03, 8.13, 27.8], [-3.0, 2.21, 27.92], [-12.22, 4.36, 29.23], [-11.85, 0.62, 30.81], [-0.21, 7.98, 29.82], [-3.15, 6.45, 31.62], [-3.15, 10.07, 31.53], [-2.67, 2.8, 31.48], [-6.01, 2.22, 32.38], [-9.19, 8.15, 6.53], [-6.13, 4.6, 8.26], [-6.13, 0.83, 8.26], [-6.13, 8.14, 8.39], [-9.2, 6.32, 10.09], [-9.2, 9.96, 10.09], [-9.19, 2.71, 9.89], [-6.13, 8.14, 11.89], [-6.13, 2.71, 11.76], [-9.19, 4.53, 13.59], [-9.19, 0.9, 13.59], [-9.19, 8.14, 13.59], [-12.26, 6.33, 15.36], [-12.26, 9.96, 15.36], [-12.26, 2.71, 15.36], [-9.19, 8.14, 17.13], [-9.19, 2.71, 17.13], [-6.13, 4.53, 18.9], [-6.13, 0.9, 18.9], [-6.13, 8.14, 18.9], [-9.19, 6.33, 20.67], [-9.19, 9.96, 20.67], [-9.19, 2.71, 20.67], [-6.13, 8.14, 22.43], [-6.13, 2.71, 22.43], [-9.19, 4.53, 24.2], [-9.19, 0.9, 24.2], [-9.19, 8.14, 24.2], [-12.26, 6.33, 25.97], [-12.26, 9.96, 25.97], [-12.26, 2.71, 25.97], [-9.27, 7.99, 28.21], [-9.25, 2.76, 27.56], [-5.94, 4.53, 29.33], [-6.78, 0.65, 29.21], [-5.97, 8.16, 29.57], [-7.94, 6.25, 31.98], [-8.77, 10.21, 33.1], [-9.05, 2.94, 30.9], [-11.72, 4.9, 32.48], [-1.3, 0.99, 57.48], [-8.75, 10.76, 58.28], [-9.97, 9.32, 56.92], [-12.25, 10.24, 56.6], [-8.1, 0.75, 56.16], [-9.9, 2.17, 55.35], [-11.8, 0.84, 54.76], [-7.51, 10.37, 54.15], [-9.34, 8.98, 53.48], [-11.2, 10.35, 52.86], [-0.8, 8.98, 52.23], [-8.78, 2.21, 51.58], [-10.62, 0.84, 50.97], [-0.21, 7.63, 50.33], [-8.18, 8.98, 49.69], [-10.02, 10.36, 49.08], [-11.86, 8.97, 48.43], [-7.58, 2.21, 47.8], [-9.43, 0.83, 47.17], [-11.28, 7.64, 46.51], [-0.87, 0.84, 45.91], [-8.84, 10.35, 45.27], [-10.68, 8.98, 44.63], [-0.26, 10.36, 44.02], [-8.23, 0.82, 43.37], [-10.08, 2.21, 42.74], [-11.93, 0.83, 42.1], [-7.65, 10.35, 41.45], [-9.49, 8.98, 40.84], [-11.34, 10.35, 40.2], [-0.92, 8.98, 39.56], [-8.93, 2.17, 38.99], [-10.81, 0.89, 38.2], [-0.4, 7.65, 37.66], [-8.33, 8.78, 36.95], [-10.17, 10.21, 36.49], [-12.1, 8.98, 35.71], [-7.72, 2.21, 34.98], [-9.9, 1.64, 35.78], [-11.2, 7.79, 33.86], [-7.43, 9.13, 57.48], [-2.62, 8.05, 58.28], [-3.84, 6.61, 56.92], [-6.12, 7.52, 56.6], [-1.97, 8.89, 56.16], [-3.77, 10.31, 55.35], [-5.68, 8.98, 54.76], [-1.38, 7.65, 54.15], [-3.21, 6.27, 53.48], [-5.08, 7.64, 52.86], [-6.93, 6.26, 52.23], [-2.65, 10.35, 51.58], [-4.49, 8.98, 50.97], [-6.34, 4.92, 50.33], [-2.05, 6.27, 49.69], [-3.89, 7.64, 49.08], [-5.73, 6.25, 48.43], [-1.45, 10.35, 47.8], [-3.3, 8.98, 47.17], [-5.15, 4.93, 46.51], [-6.99, 8.98, 45.91], [-2.71, 7.63, 45.27], [-4.55, 6.27, 44.63], [-6.39, 7.64, 44.02], [-2.1, 8.97, 43.37], [-3.95, 10.35, 42.74], [-5.8, 8.98, 42.1], [-1.52, 7.64, 41.45], [-3.37, 6.27, 40.84], [-5.21, 7.63, 40.2], [-7.05, 6.27, 39.56], [-2.79, 10.35, 38.95], [-4.63, 8.98, 38.2], [-6.54, 4.86, 37.67], [-2.09, 6.08, 37.07], [-4.0, 7.43, 36.52], [-5.88, 6.14, 35.74], [-1.6, 10.35, 34.88], [-3.7, 9.54, 35.55], [-5.23, 5.02, 33.79], [-1.3, 6.42, 57.48], [-8.75, 5.34, 58.28], [-9.97, 3.89, 56.92], [-12.25, 4.81, 56.6], [-8.1, 6.17, 56.16], [-9.9, 7.59, 55.35], [-11.8, 6.27, 54.76], [-7.51, 4.94, 54.15], [-9.34, 3.56, 53.48], [-11.2, 4.93, 52.86], [-0.8, 3.55, 52.23], [-8.78, 7.64, 51.58], [-10.62, 6.27, 50.97], [-0.21, 2.21, 50.33], [-8.18, 3.55, 49.69], [-10.02, 4.93, 49.08], [-11.86, 3.54, 48.43], [-7.58, 7.64, 47.8], [-9.43, 6.26, 47.17], [-11.28, 2.21, 46.51], [-0.87, 6.27, 45.91], [-8.84, 4.92, 45.27], [-10.68, 3.55, 44.63], [-0.26, 4.93, 44.02], [-8.23, 6.25, 43.37], [-10.08, 7.64, 42.74], [-11.93, 6.26, 42.1], [-7.65, 4.93, 41.45], [-9.49, 3.55, 40.84], [-11.34, 4.92, 40.2], [-0.92, 3.55, 39.56], [-8.9, 7.61, 38.98], [-10.74, 6.29, 38.16], [-0.54, 2.14, 37.68], [-8.37, 3.38, 36.98], [-10.26, 4.74, 36.42], [0.01, 3.49, 35.76], [-7.61, 7.58, 34.99], [-9.83, 6.99, 35.66], [-11.44, 2.06, 34.07], [-7.43, 3.71, 57.48], [-2.62, 2.62, 58.28], [-3.84, 1.18, 56.92], [-6.12, 2.09, 56.6], [-1.97, 3.46, 56.16], [-3.77, 4.88, 55.35], [-5.68, 3.56, 54.76], [-1.38, 2.23, 54.15], [-3.21, 0.84, 53.48], [-5.08, 2.21, 52.86], [-6.93, 0.83, 52.23], [-2.65, 4.93, 51.58], [-4.49, 3.55, 50.97], [-6.34, 10.35, 50.33], [-2.05, 0.84, 49.69], [-3.89, 2.22, 49.08], [-5.73, 0.82, 48.43], [-1.45, 4.93, 47.8], [-3.3, 3.55, 47.17], [-5.15, 10.35, 46.51], [-6.99, 3.55, 45.91], [-2.71, 2.21, 45.27], [-4.55, 0.84, 44.63], [-6.39, 2.22, 44.02], [-2.1, 3.54, 43.37], [-3.95, 4.93, 42.74], [-5.8, 3.55, 42.1], [-1.52, 2.21, 41.45], [-3.37, 0.84, 40.84], [-5.21, 2.21, 40.2], [-7.05, 0.84, 39.56], [-2.81, 4.87, 38.98], [-4.64, 3.47, 38.2], [-6.54, 10.34, 37.67], [-2.42, 0.66, 36.84], [-4.03, 2.3, 36.19], [-5.93, 0.9, 35.81], [-1.61, 5.01, 35.01], [-3.29, 3.55, 34.01], [-5.36, 10.23, 34.06]], "largest_force_eV_per_A": 0.069}, "notes_on_the_results": {"warnings": ["K₃Bi's bare levels, and so the dipole, are those of its partly filled plane, and may be far from a real surface's. So may the line-up, where the crystals hardly bond.", "Spin–orbit coupling may close or invert K₃Bi's gap, so its edges may be out by a few tenths of an eV.", "The joined cell has next to no gap in r²SCAN, so the offsets depend on how the states there are filled.", "The joined cell has rearranged, moving an atom of K in K₃Bi by 2.3 Å and an atom of Al in CuAlSe₂ by 1.6 Å, and another search could end elsewhere.", "The comparison with measurements had no search of the whole zone, and took every spin–orbit shift from r²SCAN, so it doesn't test how the edges of K₃Bi are found here."]}, "run_times": ["structure search with the learned potential PET-MAD and D3 (240 atoms): 464 s on 16 vCPUs (AMD EPYC).", "r²SCAN+rVV10 potentials and edges of a bulk crystal in our DFT code, 2 runs (8 atoms): 7 to 8 s each on 16 vCPUs (AMD EPYC).", "HSE06 band edges of a bulk crystal in our DFT code, 2 runs (8 atoms): 10 to 17 s each on 16 vCPUs (AMD EPYC).", "r²SCAN+rVV10 relaxation of a slab in our DFT code (240 atoms): 1,130 s on 60 vCPUs (AMD EPYC).", "r²SCAN+rVV10 single point of a slab in our DFT code, 5 runs (80 to 240 atoms): 66 to 717 s each on 16 vCPUs (AMD EPYC, Intel Xeon).", "r²SCAN+rVV10 relaxation of a slab in our DFT code, 4 runs (80 to 240 atoms): 139 to 2,686 s each on 16 vCPUs (AMD EPYC, Intel Xeon).", "r²SCAN+rVV10 relaxation of a slab in our DFT code, with no result as it stopped with an error, 2 runs: 621 to 984 s each on 16 vCPUs (AMD EPYC, Intel Xeon).", "HSE06 band edges of K₃Bi, at listed points and over the zone, in our DFT code (8 atoms): 13 s on 16 vCPUs (Intel Xeon).", "HSE06 band edges of K₃Bi over the zone, without and with spin–orbit coupling, each started from r²SCAN, in our DFT code (8 atoms): 55 s on 16 vCPUs (Intel Xeon).", "HSE06 band edges of CuAlSe₂, at listed points and over the zone, in our DFT code (8 atoms): 14 s on 16 vCPUs (AMD EPYC)."]}